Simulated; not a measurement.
{"formula": "Hf2Co3Cu4", "space_group": "Fmmm", "property": "magnetocrystalline anisotropy and orbital moments", "method": {"name": "r²SCAN with spin–orbit coupling, in the projected form, by second variation, summed by tetrahedra, without the spins' canting", "program": "dft", "known_error": "On 20 ferromagnetic metals in our tests, given their measured structures and orders, it had the measured easy direction for 16 and the anisotropy constant within a factor of two for 10, but another order can reverse its sign. r²SCAN has no unique form for spins that can tilt. On 60 random magnets with small cells, in the DFT code but with smearing, older PAW data and coarser k-meshes, the spin–orbit part in its multicollinear form, which we trust less, differed from the projected form's by a median of 21%, and had the other sign for 6."}, "notes": ["The anisotropy field is 2K/M, the magnetic hardness is √(K/μ₀M²), and the bound on the energy product is for a coercivity as large as that field.", "With so heavy an element, second variation can be a third off a self-consistent result.", "The anisotropy is for 0 K, and includes the dipolar energy. We haven't tested the orbital moments against measurements.", "An element's sites are numbered as they come in the structure.", "The remaining notes are on the crystal's structure and ground state.", "r²SCAN can give a metal moments that are too large, or that the real one lacks, and can choose the wrong order."], "structure": {"cell": {"a": 4.651, "b": 8.194, "c": 12.466}, "sites": [["Hf", "8i", 0, 0, 0.3754], ["Co", "4a", 0, 0, 0], ["Co", "8e", 0.25, 0.25, 0], ["Cu", "16m", 0, 0.1615, 0.1745]], "relaxed_in": "r²SCAN", "starting_structure": "a guess, made by putting other elements into another crystal's structure, and relaxing or resizing it with learned potentials"}, "values": {"anisotropy_constant_MJ_per_m3": 0.53, "anisotropy_energy_meV_per_magnetic_atom": 0.13, "easy_axis": "c", "hard_axis": "b", "direction_is_clear_of_the_k_point_error": true, "anisotropy_field_T": 3.8, "magnetic_hardness_parameter": 2.34, "bound_on_the_energy_product_kJ_per_m3": 24, "spin_magnetisation_T": 0.35, "orbital_moments_μB": {"spins along c": {"Hf": 0.011, "Co1": 0.058, "Co2": 0.058}, "spins along a": {"Hf": -0.009, "Co1": 0.042, "Co2": 0.073}}}, "ground_state": {"method": "r²SCAN", "program": "dft", "energy_above_hull_meV_per_atom": 0, "magnetic_order": "ferromagnetic"}, "notes_on_the_results": {"notes": ["Spin–orbit coupling is added to the collinear state by second variation. In r²SCAN the spin moments within atomic spheres are Hf −0.15, Co1 1.48, Co2 1.54 μB.", "The easiest direction is c. Spins along a cost 0.132 meV per magnetic atom more, and along b, the hardest, 0.139. The barrier between the first two is K = 0.53 MJ/m³, to within about 0.05 from the k-points and how they are summed.", "In meV per magnetic atom, the energy along a less that along c is made of +0.144 from spin–orbit coupling in second variation with smearing, +0.020 from removing the smearing and −0.032 from the dipolar fields between the atoms (without a sample's shape). Half the change in each element's spin–orbit energy is Hf +0.124, Co +0.046, Cu −0.032. That splits what two elements cause together equally between them, and would add up to the first part if second order were exact.", "Orbital moments are means over a site's atoms, projected on orthogonalised (Löwdin) atomic orbitals, in second variation, and positive where parallel to the atom's spin.", "The dipolar part is summed over the spin density of the run without spin–orbit coupling. It leaves out each atom's field on itself, taking an atom to be all the points that lie nearest to it. With touching spheres as the atoms, it would be −0.031 meV per magnetic atom, in place of −0.032.", "In its projected form, r²SCAN sees the spin density only along the direction that is being tested, so a tilt of the spins away from that direction has no exchange field. Symmetry lets the spins cant when they lie along some of these directions. The projected form leaves out the energy of that canting, which can exceed the whole anisotropy, and reverse its sign.", "The finest k-mesh has 2,592 points. The directions' energies are summed on it by tetrahedra, which have no smearing but converge more slowly with the k-mesh. The density, the spin and orbital moments and the elements' shares have a Gaussian smearing of 0.1 eV. The PAW data and the cutoff, of 561 eV, are the defaults of the DFT code."]}, "run_times": {"this_property": ["r²SCAN single point (9 atoms, 324 k-points, spin-polarised): 52 s on 4 vCPUs (Intel Xeon).", "NumPy and SciPy, dipolar sum over the spin density: 7 s on 4 vCPUs (Intel Xeon).", "r²SCAN single point with force-theorem magnetic anisotropy, continued from the converged state (9 atoms, 324 k-points, 2,592-point k-mesh for the non-self-consistent bands, spin-polarised): 7.7 min on 4 vCPUs (Intel Xeon).", "Together these used 35 vCPU-minutes."]}}